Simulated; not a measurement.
{"series": "Diffusion of N along the (10-12)[1-210] symmetric tilt boundary of metals", "what_changes": "the host", "about": "These values are gathered from the members' own records, and the series may have further members that aren't given here. A pair of members is compared in the methods that have both. The methods disagree on it if two put it in opposite orders, each by more than any stated margin, and it's otherwise too close to tell if one is within that margin. Signs are counted likewise. A percentage is null where the mean size is within the margin. Agreement between methods doesn't show that they're right.", "quantities": [{"quantity": "activation energy in the easiest direction, in eV", "methods_and_checks": [{"for": ["Ti (hcp)", "Ru (hcp)"], "about": "r²SCAN forms and saddles in the DFT code, from a learned potential's search, with the other methods as single points on those structures, scaled to their own lattices. They're at 0 K, with one defect in a small periodic cell. Each activation energy counts from the lowest state in its own cell, so a boundary that binds the mover can have a higher one than the crystal and still carry more. H, B, C, N and O were made to travel only as interstitials. This sort missed its lab check, of activation energies in metals. Differences between guests in one metal were off by 0.41 eV, or 148% of their measured size. Differences between metals' self-diffusion were off by 0.50 eV, or 54% of their measured size. Most guests' measurements are of the triple product, which includes segregation, and were compared with the route's top over the guest in the perfect crystal. The median of three of our higher-energy boundaries stood for a polycrystal. Each was taken in its easiest direction, though a real polycrystal needs the harder ones too."}, {"for": ["Co (hcp)"], "about": "Each activation energy counts from the lowest state in its own cell, so a boundary that binds the mover can have a higher one than the crystal and still carry more. H, B, C, N and O were made to travel only as interstitials. This sort missed its lab check, of activation energies in metals. Differences between guests in one metal were off by 0.41 eV, or 148% of their measured size. Differences between metals' self-diffusion were off by 0.50 eV, or 54% of their measured size. Most guests' measurements are of the triple product, which includes segregation, and were compared with the route's top over the guest in the perfect crystal. The median of three of our higher-energy boundaries stood for a polycrystal. Each was taken in its easiest direction, though a real polycrystal needs the harder ones too."}], "members": [{"member": "Ti (hcp)", "note": "For N on a site, at the boundary: in r²SCAN, the cell without the defect is magnetic, which may be an artefact. For N as an interstitial, at the boundary: in r²SCAN, the cell without the defect is magnetic, which may be an artefact. For N as an interstitial, at the boundary: the final single point at its highest point along [1-210] is magnetic, which lowers it by 0.06 eV in r²SCAN, and it wasn't relaxed in that state.", "r²SCAN": 1.71, "PBEsol": 1.62, "RPBE": 1.61}, {"member": "Co (hcp)"}, {"member": "Ru (hcp)", "r²SCAN": 0.76, "PBEsol": 0.78, "RPBE": 0.68}]}, {"quantity": "segregation energy of the lowest state, in eV (negative where it's bound)", "methods_and_checks": [{"for": ["Ti (hcp)", "Ru (hcp)"], "about": "r²SCAN forms and saddles in the DFT code, from a learned potential's search, with the other methods as single points on those structures, scaled to their own lattices. They're at 0 K, with one defect in a small periodic cell. Each activation energy counts from the lowest state in its own cell, so a boundary that binds the mover can have a higher one than the crystal and still carry more. H, B, C, N and O were made to travel only as interstitials. This sort missed its lab check, of activation energies in metals. Differences between guests in one metal were off by 0.41 eV, or 148% of their measured size. Differences between metals' self-diffusion were off by 0.50 eV, or 54% of their measured size. Most guests' measurements are of the triple product, which includes segregation, and were compared with the route's top over the guest in the perfect crystal. The median of three of our higher-energy boundaries stood for a polycrystal. Each was taken in its easiest direction, though a real polycrystal needs the harder ones too."}, {"for": ["Co (hcp)"], "about": "Each activation energy counts from the lowest state in its own cell, so a boundary that binds the mover can have a higher one than the crystal and still carry more. H, B, C, N and O were made to travel only as interstitials. This sort missed its lab check, of activation energies in metals. Differences between guests in one metal were off by 0.41 eV, or 148% of their measured size. Differences between metals' self-diffusion were off by 0.50 eV, or 54% of their measured size. Most guests' measurements are of the triple product, which includes segregation, and were compared with the route's top over the guest in the perfect crystal. The median of three of our higher-energy boundaries stood for a polycrystal. Each was taken in its easiest direction, though a real polycrystal needs the harder ones too."}], "members": [{"member": "Ti (hcp)", "note": "For N on a site, at the boundary: in r²SCAN, the cell without the defect is magnetic, which may be an artefact. For N as an interstitial, at the boundary: in r²SCAN, the cell without the defect is magnetic, which may be an artefact. For N as an interstitial, at the boundary: the final single point at its highest point along [1-210] is magnetic, which lowers it by 0.06 eV in r²SCAN, and it wasn't relaxed in that state.", "r²SCAN": -0.1, "PBEsol": -0.07, "RPBE": -0.08}, {"member": "Co (hcp)"}, {"member": "Ru (hcp)", "r²SCAN": -1.07, "PBEsol": -1.06, "RPBE": -0.97}]}, {"quantity": "activation energy in the easiest direction less the perfect crystal's, in eV", "methods_and_checks": [{"for": ["Ti (hcp)", "Ru (hcp)"], "about": "r²SCAN forms and saddles in the DFT code, from a learned potential's search, with the other methods as single points on those structures, scaled to their own lattices. They're at 0 K, with one defect in a small periodic cell. Each activation energy counts from the lowest state in its own cell, so a boundary that binds the mover can have a higher one than the crystal and still carry more. H, B, C, N and O were made to travel only as interstitials. This sort missed its lab check, of activation energies in metals. Differences between guests in one metal were off by 0.41 eV, or 148% of their measured size. Differences between metals' self-diffusion were off by 0.50 eV, or 54% of their measured size. Most guests' measurements are of the triple product, which includes segregation, and were compared with the route's top over the guest in the perfect crystal. The median of three of our higher-energy boundaries stood for a polycrystal. Each was taken in its easiest direction, though a real polycrystal needs the harder ones too."}, {"for": ["Co (hcp)"], "about": "Each activation energy counts from the lowest state in its own cell, so a boundary that binds the mover can have a higher one than the crystal and still carry more. H, B, C, N and O were made to travel only as interstitials. This sort missed its lab check, of activation energies in metals. Differences between guests in one metal were off by 0.41 eV, or 148% of their measured size. Differences between metals' self-diffusion were off by 0.50 eV, or 54% of their measured size. Most guests' measurements are of the triple product, which includes segregation, and were compared with the route's top over the guest in the perfect crystal. The median of three of our higher-energy boundaries stood for a polycrystal. Each was taken in its easiest direction, though a real polycrystal needs the harder ones too."}], "members": [{"member": "Ti (hcp)", "note": "For N on a site, at the boundary: in r²SCAN, the cell without the defect is magnetic, which may be an artefact. For N as an interstitial, at the boundary: in r²SCAN, the cell without the defect is magnetic, which may be an artefact. For N as an interstitial, at the boundary: the final single point at its highest point along [1-210] is magnetic, which lowers it by 0.06 eV in r²SCAN, and it wasn't relaxed in that state.", "r²SCAN": -0.79, "PBEsol": -0.76, "RPBE": -0.7}, {"member": "Co (hcp)"}, {"member": "Ru (hcp)", "r²SCAN": -0.24, "PBEsol": -0.29, "RPBE": -0.2}]}, {"quantity": "activation energy of that mover's dilute flux in the easiest direction less the perfect crystal's, in eV (with the segregation energy counted)", "methods_and_checks": [{"for": ["Ti (hcp)", "Ru (hcp)"], "about": "r²SCAN forms and saddles in the DFT code, from a learned potential's search, with the other methods as single points on those structures, scaled to their own lattices. They're at 0 K, with one defect in a small periodic cell. Each activation energy counts from the lowest state in its own cell, so a boundary that binds the mover can have a higher one than the crystal and still carry more. H, B, C, N and O were made to travel only as interstitials. This sort missed its lab check, of activation energies in metals. Differences between guests in one metal were off by 0.41 eV, or 148% of their measured size. Differences between metals' self-diffusion were off by 0.50 eV, or 54% of their measured size. Most guests' measurements are of the triple product, which includes segregation, and were compared with the route's top over the guest in the perfect crystal. The median of three of our higher-energy boundaries stood for a polycrystal. Each was taken in its easiest direction, though a real polycrystal needs the harder ones too."}, {"for": ["Co (hcp)"], "about": "Each activation energy counts from the lowest state in its own cell, so a boundary that binds the mover can have a higher one than the crystal and still carry more. H, B, C, N and O were made to travel only as interstitials. This sort missed its lab check, of activation energies in metals. Differences between guests in one metal were off by 0.41 eV, or 148% of their measured size. Differences between metals' self-diffusion were off by 0.50 eV, or 54% of their measured size. Most guests' measurements are of the triple product, which includes segregation, and were compared with the route's top over the guest in the perfect crystal. The median of three of our higher-energy boundaries stood for a polycrystal. Each was taken in its easiest direction, though a real polycrystal needs the harder ones too."}], "members": [{"member": "Ti (hcp)", "note": "For N on a site, at the boundary: in r²SCAN, the cell without the defect is magnetic, which may be an artefact. For N as an interstitial, at the boundary: in r²SCAN, the cell without the defect is magnetic, which may be an artefact. For N as an interstitial, at the boundary: the final single point at its highest point along [1-210] is magnetic, which lowers it by 0.06 eV in r²SCAN, and it wasn't relaxed in that state.", "r²SCAN": -0.89, "PBEsol": -0.83, "RPBE": -0.78}, {"member": "Co (hcp)"}, {"member": "Ru (hcp)", "r²SCAN": -1.32, "PBEsol": -1.35, "RPBE": -1.17}]}]}